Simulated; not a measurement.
{"formula": "Bi6AtO12", "space_group": "R-3", "property": "orbital make-up of the electronic states", "method": {"name": "r²SCAN+rVV10, with Löwdin's projections of the states", "program": "our DFT code", "known_error": "In our tests on 61 crystals, our DFT code and VASP agreed within 0.05 eV on a centre and 1 point on a share nine times in ten, but another choice of orbitals often changes a share by 10 to 60% of itself, and typically moves a centre by 0.1 eV, or by 0.3 for an early metal's d and 0.7 for a metal's p."}, "notes": ["Our DFT code projects the states on free atoms' orbitals, made orthogonal by Löwdin's method, and our own script averages over energy, so counts and shares are approximate.", "A shell's centre is the mean energy of the middle 80% of its filled states, over all its element's atoms, and its marks are the means around their 10% and 90% points. Its count includes its share of the bonds, so a formally empty shell has one too.", "What a shell has below the lowest energy that is counted, as in the 2s bands of N, O and F, is left out, so its count can be short.", "Energies are from the valence-band top, and states are counted down to −12 eV, or −17 for Bi 6s. A shell may have gaps between its marks, so its centre is a mean and needn't be a level. Weight in a distant band can pull a mark far out, and the centre too.", "The shares of the highest filled and the lowest empty state are means over any states that are degenerate with them. Those within 0.3 eV can differ, since a flatter band nearby can outweigh that state.", "The rest of the states lies in shells that aren't named, such as most elements' outer s, or in no orbital, as between the atoms.", "These states are calculated without spin–orbit coupling, which would split At 6p and Bi 6p.", "The remaining notes are on the crystal's structure and ground state.", "Nearly all the compounds of At from which the hull is built are copies of like elements' compounds, so a missing competing phase is likelier than usual.", "Spin–orbit coupling, left out unless a result names it, is strong in At. In our r²SCAN tests it raised four astatides' formation energies by 0.2 eV per At atom, lowered KAtF₄'s by as much, and narrowed the astatides' gaps by up to 0.9 eV.", "r²SCAN+rVV10 can choose the wrong magnetic order, or give one to a crystal that really has none."], "caution": "The crystal's structure or ground state is in some doubt; see the notes after the results.", "structure": {"cell": {"a": 10.498, "c": 9.5}, "sites": [["Bi", "18f", 0.0442, 0.2385, 0.6524], ["At", "3a", 0, 0, 0], ["O", "18f", 0.0372, 0.2002, 0.3895], ["O", "18f", 0.0407, 0.1829, 0.8787]], "relaxed_in": "r²SCAN+rVV10", "starting_structure": "a guess, made by putting other elements into another crystal's structure, with its cell estimated from like compounds, by learned potentials and a fit to DFT's volumes"}, "values": {"filled_shells": {"Bi 6s": {"electrons_per_atom": 1.7, "centre_eV": -8.28, "lower_mark_eV": -10.3, "upper_mark_eV": -0.9}, "Bi 6p": {"electrons_per_atom": 1.3, "centre_eV": -3.84, "lower_mark_eV": -5.5, "upper_mark_eV": -1.5}, "At 6p": {"electrons_per_atom": 1.8, "centre_eV": -5.96, "lower_mark_eV": -7.3, "upper_mark_eV": -4.0}, "O 2p": {"electrons_per_atom": 5.0, "centre_eV": -2.76, "lower_mark_eV": -6.0, "upper_mark_eV": -1.0}}, "shares_within_0.3_eV_of_the_valence_band_top_percent": {"O 2p": 73, "Bi 6s": 7, "Bi 6p": 6, "the rest": 15}, "shares_within_0.3_eV_of_the_conduction_band_bottom_percent": {"O 2p": 72, "Bi 6p": 7, "Bi 6s": 5, "the rest": 16}, "shares_of_the_highest_filled_state_percent": {"O 2p": 72, "Bi 6s": 9, "Bi 6p": 6, "the rest": 13}, "shares_of_the_lowest_empty_state_percent": {"O 2p": 72, "Bi 6p": 6, "Bi 6s": 3, "the rest": 18}, "other_spins_edge_below_the_valence_band_top_eV": 0.3, "other_spins_edge_above_the_conduction_band_bottom_eV": 2.51, "top_and_bottom_have_opposite_spins": true}, "ground_state": {"method": "r²SCAN+rVV10", "program": "our DFT code", "energy_above_hull_meV_per_atom": 42, "magnetic_order": "ferromagnetic", "kind_of_order_is_decided_in_this_method": false}, "notes_on_the_results": {"notes": ["The remaining notes are on the crystal's structure and ground state.", "The magnetic order is undecided, since a rougher run with opposed spins, which are slight within the atomic spheres, ended near or below parallel spins and wasn't followed up.", "In r²SCAN+rVV10, a gap as narrow as this crystal's is often half the real one, or less."]}, "run_times": {"this_property": ["Our DFT code, r²SCAN+rVV10 single point with density of states (19 atoms, 5×5×5 k-mesh, 9×9×9 k-mesh for the density of states, spin-polarised): 1.7 min on 16 vCPUs (Intel Xeon)."]}}